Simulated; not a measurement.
{"series": "Wet etching by H₂O₂ with F⁻, as an oxidant, with 3 further water molecules: Si–Si bonds of a centre with H in cages cut from silicon", "what_changes": "the site", "about": "These values are gathered from the members' own records, and the series may have further members that aren't given here. A pair of members is compared in the methods that have both. The methods disagree on it if two put it in opposite orders, each by more than any stated margin, and it's otherwise too close to tell if one is within that margin. Signs are counted likewise. A percentage is null where the mean size is within the margin. Agreement between methods doesn't show that they're right.", "quantities": [{"quantity": "the free-energy barrier at 25 °C, in kJ/mol, as the largest rise from the separate reactants, their complex or an intermediate", "methods_and_checks": ["Each cluster is a free molecule, whose name gives the bond that breaks after a dash, or as atoms 1 and 2 of its SMILES, and one step's rate isn't a film's etch rate. The functionals' values are def2-TZVPD single points by PySCF 2.15.1, in SMD water unless another continuum is named, on B3LYP-D4's structures, which a learned potential proposed, and with B3LYP-D4's vibrations. Any CCSD(T) is Psi4 1.11's DLPNO, with MP2's correction to the basis limit and ωB97M-V's solvation. The separate reactants are the cluster alone, and the etchant with its waters, each at 1 mol/L but for water, which is pure. Every method's barrier is along the path whose top is the lowest found by ωB97M-V, though it may start from a minimum beside that path, and every method's highest free energy is on that same path, which needn't be the lowest by the other methods. These calculations missed their check against measurements. ωB97M-V's barriers are 13 kJ/mol (17%) off on average for molecules in water, and order 49 of 53 clearly different pairs rightly, but its differences are about as far off as the measured ones are large. Against films' etch rates it's 27 kJ/mol (30%) off for Si, Ge and their compounds, and 44 (54%) too low for metals' oxides. It orders only 24 of 35 clear pairs of films rightly, and wrongly makes nitride faster than silica in dilute HF, and Ge slower than Si in H₂O₂.", "In our oxidations by peroxides, ωB97M-V is on average 14 kJ/mol (about 12% of the barrier) above CCSD(T) at 100 highest saddles whose O–O is over 1.7 Å, by up to 49, but on average level with it at 292 shorter ones. So a barrier with a long O–O is probably too high, and its choice between two mechanisms with unlike O–O lengths is unreliable.", "The products' complex is the lowest oxidised form that was found, which may lie further steps beyond the last saddle.", "The etchant's parts start together, and the cost of bringing them together from a dilute bath is left out."], "members": [{"member": "SiH–Si at a corner of a ten-atom cage cut from silicon and capped with H, as on a (111) face", "note": "Oxidation in several steps. Its zero leaves out the coming together of F⁻ and H₂O₂ from a dilute bath, whose free energy is −6 kJ/mol by ωB97M-V at 1 mol/L, from three waters round each.", "ωB97M-V": 119.9, "PBE0-D3(BJ)": 109.3, "LC-ωPBE-D3(BJ)": 150.6, "ωB97M-V in C-PCM": 110.6}, {"member": "SiH₂–Si on an edge of a ten-atom cage cut from silicon and capped with H, as on a (100) face", "note": "Oxidation in several steps. Its zero leaves out the coming together of F⁻ and H₂O₂ from a dilute bath, whose free energy is −6 kJ/mol by ωB97M-V at 1 mol/L, from three waters round each.", "ωB97M-V": 114.7, "PBE0-D3(BJ)": 107.0, "r²SCAN-D4": 75.1, "LC-ωPBE-D3(BJ)": 143.9, "ωB97M-V in C-PCM": 103.7}]}, {"quantity": "the path's highest free energy above the separate reactants at 25 °C, in kJ/mol", "methods_and_checks": ["Each cluster is a free molecule, whose name gives the bond that breaks after a dash, or as atoms 1 and 2 of its SMILES, and one step's rate isn't a film's etch rate. The functionals' values are def2-TZVPD single points by PySCF 2.15.1, in SMD water unless another continuum is named, on B3LYP-D4's structures, which a learned potential proposed, and with B3LYP-D4's vibrations. Any CCSD(T) is Psi4 1.11's DLPNO, with MP2's correction to the basis limit and ωB97M-V's solvation. The separate reactants are the cluster alone, and the etchant with its waters, each at 1 mol/L but for water, which is pure. Every method's barrier is along the path whose top is the lowest found by ωB97M-V, though it may start from a minimum beside that path, and every method's highest free energy is on that same path, which needn't be the lowest by the other methods. These calculations missed their check against measurements. ωB97M-V's barriers are 13 kJ/mol (17%) off on average for molecules in water, and order 49 of 53 clearly different pairs rightly, but its differences are about as far off as the measured ones are large. Against films' etch rates it's 27 kJ/mol (30%) off for Si, Ge and their compounds, and 44 (54%) too low for metals' oxides. It orders only 24 of 35 clear pairs of films rightly, and wrongly makes nitride faster than silica in dilute HF, and Ge slower than Si in H₂O₂.", "In our oxidations by peroxides, ωB97M-V is on average 14 kJ/mol (about 12% of the barrier) above CCSD(T) at 100 highest saddles whose O–O is over 1.7 Å, by up to 49, but on average level with it at 292 shorter ones. So a barrier with a long O–O is probably too high, and its choice between two mechanisms with unlike O–O lengths is unreliable.", "The products' complex is the lowest oxidised form that was found, which may lie further steps beyond the last saddle.", "The etchant's parts start together, and the cost of bringing them together from a dilute bath is left out."], "members": [{"member": "SiH–Si at a corner of a ten-atom cage cut from silicon and capped with H, as on a (111) face", "ωB97M-V": 119.9, "PBE0-D3(BJ)": 109.3, "LC-ωPBE-D3(BJ)": 150.6, "ωB97M-V in C-PCM": 110.6}, {"member": "SiH₂–Si on an edge of a ten-atom cage cut from silicon and capped with H, as on a (100) face", "ωB97M-V": 114.7, "PBE0-D3(BJ)": 107.0, "r²SCAN-D4": 75.1, "LC-ωPBE-D3(BJ)": 143.9, "ωB97M-V in C-PCM": 103.7}]}]}